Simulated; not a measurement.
{"formula": "Y4Se7S", "space_group": "P1", "property": "elastic stiffness", "method": {"name": "r²SCAN, from the stresses under strains of about 1% with the atoms relaxed, at 0 K", "program": "dft", "known_error": "In our tests of r²SCAN on semiconductors and insulators without moments, the bulk modulus was typically 6% from the measured one (167 crystals), and the shear modulus 4%, mostly too high (57). The strained cells have tetrahedra with Blöchl's correction."}, "notes": ["The constants are the independent ones, in Voigt's notation, with x along a and y in the plane of a and b.", "The first three moduli are a polycrystal's, as Hill's means of Reuss's and Voigt's bounds, and they give the sound speeds and the Debye temperature. The hydrostatic bulk modulus is a single crystal's, in the limit of zero pressure. The minimum conductivity is Cahill's estimate of what vibrations alone would carry in the same solid fully disordered, at high temperature, and isn't the crystal's.", "An elastically stable crystal can still have unstable vibrations."], "caution": "The crystal's structure or ground state is in some doubt; see the notes after the results.", "structure": {"cell": {"a": 4.058, "b": 8.234, "c": 8.212, "alpha": 90.2, "beta": 90.03, "gamma": 89.95}, "sites": [["Y", "1a", 0, 0, 0], ["Y", "1a", 0.048, 0.4998, 0.0102], ["Y", "1a", 0.4837, 0.7602, 0.56], ["Y", "1a", 0.5585, 0.2475, 0.5589], ["Se", "1a", 0.0297, 0.5008, 0.6534], ["Se", "1a", 0.0865, 0.2452, 0.2865], ["Se", "1a", 0.4632, 0.0058, 0.2798], ["Se", "1a", 0.5132, 0.753, 0.9127], ["Se", "1a", 0.5291, 0.2503, 0.9126], ["Se", "1a", 0.578, 0.5081, 0.282], ["Se", "1a", 0.9532, 0.7476, 0.2858], ["S", "1a", 0.0103, 0.0001, 0.6514]], "relaxed_in": "r²SCAN", "starting_structure": "a guess, made by putting other elements into another crystal's structure, and relaxing or resizing it with learned potentials"}, "values": {"bulk_modulus_GPa": 75.1, "shear_modulus_GPa": 42.2, "young_modulus_GPa": 107, "poisson_ratio": 0.26, "elastically_stable": true, "elastic_constants_GPa": {"C11": 118, "C12": 55.7, "C13": 46.1, "C22": 124, "C23": 37.5, "C33": 158, "C44": 32.1, "C55": 36.1, "C66": 65.2, "C14": 2.1, "C15": 0.6, "C16": -1.1, "C24": 3.6, "C25": 0.1, "C26": -0.6, "C34": -0.6, "C35": 0.8, "C36": -0.1, "C45": -0.6, "C46": 0.1, "C56": 1.3}, "density_g_per_cm3": 5.69, "hydrostatic_bulk_modulus_GPa": 74.9, "bulk_modulus_bounds_GPa": [74.9, 75.4], "shear_modulus_bounds_GPa": [40.3, 44.0], "universal_anisotropy_index": 0.47, "bulk_over_shear_modulus": 1.78, "young_moduli_along_x_y_z_GPa": [87.3, 95.6, 137], "linear_compressibilities_along_x_y_z_per_TPa": [4.72, 4.82, 3.82], "longitudinal_sound_speed_km_per_s": 4.8, "transverse_sound_speed_km_per_s": 2.72, "mean_sound_speed_km_per_s": 3.03, "debye_temperature_K": 318, "minimum_lattice_thermal_conductivity_W_per_m_K": 0.71}, "ground_state": {"method": "r²SCAN", "program": "dft", "energy_above_hull_meV_per_atom": 34, "magnetic_order": "none"}, "notes_on_the_results": {"notes": ["The remaining notes are on the crystal's structure and ground state.", "In r²SCAN, a gap as narrow as this crystal's is often half the real one, or less."]}, "run_times": {"this_property": ["r²SCAN relaxation in a fixed cell for the elastic constants, 12 runs (12 atoms, 686 k-points): from 90 s (5 steps) to 2.2 min (7 steps) on 16 vCPUs (AMD EPYC), summing to 22 min."]}}